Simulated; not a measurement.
{"formula": "Ba3SrBiO6", "space_group": "R-3", "property": "surface energy and band edges", "of": {"face": "(0 1 -1 2)", "terminations": ["O, with O at 0.11 Å and O at 0.88 Å beneath it as cut", "O, with 2 Ba at 1.08 Å beneath it as cut"]}, "method": {"name": "r²SCAN on a slab", "program": "dft"}, "notes": ["The cut isn't flat, but goes round some atoms.", "The slab's two sides differ, so its energy and stress are their means, and any pair of numbers is in the order of the terminations.", "The slab is bare and stoichiometric. A learned potential (PET-OMat) chose its cut.", "The values leave out spin–orbit coupling."], "caution": "Some of these results are doubtful; see the notes after them.", "structure": {"cell": {"a": 10.605, "c": 12.554}, "sites": [["Ba", "18f", 0.0043, 0.3608, 0.2489], ["Sr", "6c", 0, 0, 0.2524], ["Bi", "3a", 0, 0, 0], ["Bi", "3b", 0, 0, 0.5], ["O", "18f", 0.0183, 0.1858, 0.3837], ["O", "18f", 0.0273, 0.8525, 0.899]], "relaxed_in": "r²SCAN", "starting_structure": "a guess, made by putting other elements into another crystal's structure, and relaxing or resizing it with learned potentials", "slab": {"atoms": 66, "thickness_A": 15.5, "surface_cell": {"a": 7.42, "b": 10.61, "gamma": 90.0}}}, "values": {"mean_surface_energy_J_per_m2": null, "ionisation_energy_eV": null, "electron_affinity_eV": null}, "ground_state": {"method": "r²SCAN", "program": "dft", "energy_above_hull_meV_per_atom": 7, "magnetic_order": "none"}, "notes_on_the_results": {"notes": ["As cut, the slab seems to have an electric field inside, from a polar cut or from charge that passes between its sides, and it wasn't relaxed. Another termination of this face needn't have one. Such a field tilts a slab's levels, and makes its energy depend on its thickness. So its figures are unreliable, and none is given as a value.", "The cut breaks 15.3 Ba–O (2.57 to 3.12 Å), 3.8 Bi–O (2.14 to 2.38 Å) and 3.8 Sr–O (2.50 to 2.57 Å) bonds per nm², for the two new faces together.", "The remaining notes are on the crystal's structure and ground state.", "At its size, the gap in r²SCAN is typically 20 to 40% too narrow, by our tests, and can be under half the real one."], "on_the_method": {"known_error": "None applies, since it gives no value."}}, "run_times": {"this_property": ["The learned potential PET-OMat, first guess at the structure, which DFT may not use (22 atoms): 7 s on 4 vCPUs (AMD EPYC).", "The learned potential PET-OMat, screening and relaxations of candidate slabs, 4 runs (at most 128 atoms): from 81 s (1 face) to 9.6 min (14 faces) on 16 vCPUs, summing to 16 min.", "r²SCAN relaxation in a fixed cell, 6 runs (cell with vacuum): from 46 s (66 atoms, 9 k-points, 8 steps) to 5.0 min (132 atoms, 6 k-points, 9 steps) on 16 vCPUs, summing to 13 min.", "r²SCAN single point, 22 runs: from 13 s (22 atoms, 84 k-points) to 6.9 min (66 atoms, 48 k-points, cell with vacuum) on 16 vCPUs, summing to 47 min.", "r²SCAN single point (22 atoms, 80 k-points): 62 s on 4 vCPUs (Intel Xeon).", "r²SCAN single point with band energies, 3 runs (bands at 17 k-points, cell with vacuum): from 98 s (66 atoms, 12 k-points) to 5.6 min (132 atoms, 8 k-points) on 16 vCPUs (Intel Xeon), summing to 9.5 min.", "r²SCAN single point with band energies (22 atoms, 54 k-points, bands at 1 k-point): 23 s on 4 vCPUs (Intel Xeon).", "HSE06 single point, 4 runs: from 54 s (22 atoms, 54 k-points) to 15 min (88 atoms, 6 k-points, cell with vacuum) on 16 vCPUs, summing to 23 min.", "Together these used 29 vCPU-hours.", "These runs were for 7 cuts of its faces together."]}}